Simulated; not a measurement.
{"series": "Adsorption of the hydrogen halides on amorphous HfO₂ with 6.7 F per nm², beyond DFT", "what_changes": "the halogen", "about": "These values are gathered from the members' own records, and the series may have further members that aren't given here. A pair of members is compared in the methods that have both. The methods disagree on it if two put it in opposite orders, each by more than any stated margin, and it's otherwise too close to tell if one is within that margin. Signs are counted likewise. A percentage is null where the mean size is within the margin. Agreement between methods doesn't show that they're right.", "quantities": [{"quantity": "adsorption energy, in eV", "methods_and_checks": ["Plane-wave PAW DFT, with one adsorbate in a periodic slab's cell. A learned potential proposed the poses, r²SCAN+rVV10 relaxed the best, and the other functionals took its lowest structure, which they relaxed again on metals and left as it was elsewhere, so another form may be lower in them. Each value is for the lowest structure found in which the adsorbate stays whole, counted from the clean slab and the free adsorbate, and is negative for binding. A member that reacted in every start, or in effect in its lowest structure, is missing. Reactions weren't searched for and no barrier was calculated, so a member with no remark on a lower product may be only metastable too. Members can also differ in their cell, as each one's coverage shows, and unlike surfaces in their slab's thickness and in how fully they're ended. The methods beyond DFT are single points on r²SCAN+rVV10's structures. The RPA takes the whole slab and PBEsol's orbitals, and rSE adds renormalised single excitations. A CCSD(T)-corrected value is RPA+rSE's on the slab, or failing that r²SCAN+rVV10's, plus CCSD(T)'s difference from it on a capped cluster."], "members": [{"member": "HF", "note": "0.8 per nm²; F bonded to the surface's Hf at 2.19 Å, hydrogen-bonded, with 1 Hf–F bond of the slab opened, reaching below the outermost atoms; counted from a metastable form of the clean slab; the search also met a lower product of a reaction, at -1.53 eV in r²SCAN+rVV10; in r²SCAN+rVV10 its class is unchecked against measurements; in RPA+rSE its class is unchecked against measurements", "RPA+rSE": -1.02, "RPA": -0.95, "r²SCAN+rVV10": -1.16, "rev-vdW-DF2": -0.99, "RPBE-D3": -0.84, "HSE06-D3": -1.06, "ωB97M-V": -1.03}, {"member": "HCl", "note": "0.8 per nm²; Cl bonded to the surface's Hf at 2.69 Å, hydrogen-bonded, with 1 Hf–F bond of the slab opened; counted from a metastable form of the clean slab; the search also met a lower product of a reaction, at -1.43 eV in r²SCAN+rVV10; in r²SCAN+rVV10 its class is unchecked against measurements; in RPA+rSE its class is unchecked against measurements", "RPA+rSE": -0.56, "RPA": -0.5, "r²SCAN+rVV10": -0.71, "rev-vdW-DF2": -0.58, "RPBE-D3": -0.5, "HSE06-D3": -0.7, "ωB97M-V": -0.56}], "agreement": {"margin": 0.05, "all methods": {"on_each_member's_sign": {"agree": 2, "disagree": 0}, "on_each_pair's_order": {"agree": 1, "disagree": 0}}, "RPA against RPA+rSE": {"on_each_member's_sign": {"agree": 2, "disagree": 0}, "on_each_pair's_order": {"agree": 1, "disagree": 0}, "mean_difference": 0.065, "mean_absolute_difference_as_percent_of_the_mean_size": 8.2, "mean_absolute_difference_in_changes_between_members_as_percent_of_their_mean_size": 2.2}, "r²SCAN+rVV10 against RPA+rSE": {"on_each_member's_sign": {"agree": 2, "disagree": 0}, "on_each_pair's_order": {"agree": 1, "disagree": 0}, "mean_difference": -0.145, "mean_absolute_difference_as_percent_of_the_mean_size": 18.4, "mean_absolute_difference_in_changes_between_members_as_percent_of_their_mean_size": 2.2}, "rev-vdW-DF2 against RPA+rSE": {"on_each_member's_sign": {"agree": 2, "disagree": 0}, "on_each_pair's_order": {"agree": 1, "disagree": 0}, "mean_difference": 0.005, "mean_absolute_difference_as_percent_of_the_mean_size": 3.2, "mean_absolute_difference_in_changes_between_members_as_percent_of_their_mean_size": 10.9}, "RPBE-D3 against RPA+rSE": {"on_each_member's_sign": {"agree": 2, "disagree": 0}, "on_each_pair's_order": {"agree": 1, "disagree": 0}, "mean_difference": 0.12, "mean_absolute_difference_as_percent_of_the_mean_size": 15.2, "mean_absolute_difference_in_changes_between_members_as_percent_of_their_mean_size": 26.1}, "HSE06-D3 against RPA+rSE": {"on_each_member's_sign": {"agree": 2, "disagree": 0}, "on_each_pair's_order": {"agree": 1, "disagree": 0}, "mean_difference": -0.09, "mean_absolute_difference_as_percent_of_the_mean_size": 11.4, "mean_absolute_difference_in_changes_between_members_as_percent_of_their_mean_size": 21.7}, "ωB97M-V against RPA+rSE": {"on_each_member's_sign": {"agree": 2, "disagree": 0}, "on_each_pair's_order": {"agree": 1, "disagree": 0}, "mean_difference": -0.005, "mean_absolute_difference_as_percent_of_the_mean_size": 0.6, "mean_absolute_difference_in_changes_between_members_as_percent_of_their_mean_size": 2.2}}}]}